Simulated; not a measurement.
{"series": "Selective deposition: AlMe₂(OiPr) [isopropoxodimethylaluminium] on a layer of SiMe₃(NMe₂) [(dimethylamino)trimethylsilane] on each surface", "what_changes": "the surface", "about": "These values are gathered from the members' own records, and the series may have further members that aren't given here. A pair of members is compared in the methods that have both. The methods disagree on it if two put it in opposite orders, each by more than any stated margin, and it's otherwise too close to tell if one is within that margin. Signs are counted likewise. A percentage is null where the mean size is within the margin. Agreement between methods doesn't show that they're right.", "quantities": [{"quantity": "the whole precursor's adsorption energy on the full layer, in eV", "methods_and_checks": ["Plane-wave PAW DFT on slabs in the DFT code. Learned potentials proposed the structures, r²SCAN+rVV10 converged them, and any other method is a single point on those. Energies have no zero-point terms. Each member has the fastest of its searched reactions, by transition-state theory at 250 °C and 10 Pa, so the sort can change along the series. A product can fall back until its by-product leaves, or until a further step uses it up, which is assumed to take a second. An H atom that splits off an arriving molecule on a metal is assumed not to return. The layer is one packing in a small periodic cell, on an ideal slab, and a missing molecule repeats in every cell. A real layer has a range of gaps, and boundaries and dirt, and can spread aside to make room. A co-reactant can also change it, as by hydrolysing a silane's remaining ligands. So these numbers don't say whether a real film grows. No barrier in a layer has been checked against a measurement. Forty cases on layers were searched again, from another seed and with twice the effort. In r²SCAN+rVV10, 76 bound states moved by 0.06 eV on average (5% of the binding), and three were lower by 0.2 to 0.9 eV. 126 reactions' tops moved by 0.15 eV (13% of their mean distance from the gas's level): 12 were lower by 0.2 to 1.3 eV, and 14 higher by 0.2 to 1.0. So the fastest rate at 250 °C moved over a hundredfold on 17 of 75 faces. Both searches share their potentials and their rules for sites, and can miss the same path. These are calculated steps on ideal slabs, and no forecast of whether or where a film grows, even where the methods agree. A rule that we built on such steps called 22 of 50 published cases of selective deposition rightly (44%), where always saying “no selectivity” gets 25."], "members": [{"member": "amorphous Al₂O₃ with 7.2 OH per nm²", "r²SCAN+rVV10": -1.32, "rev-vdW-DF2": -1.03, "optB88-vdW": -1.37, "HSE06-D3(BJ)": -1.3, "ωB97M-V": -1.44}, {"member": "amorphous SiO₂ with 4.1 OH per nm²", "r²SCAN+rVV10": -0.66, "rev-vdW-DF2": -0.52, "optB88-vdW": -0.81, "HSE06-D3(BJ)": -0.7, "ωB97M-V": -0.75}, {"member": "bare Ru(0001)", "r²SCAN+rVV10": -1.11, "rev-vdW-DF2": -0.83, "optB88-vdW": -1.13}, {"member": "bare W(110)", "r²SCAN+rVV10": -0.58, "rev-vdW-DF2": -0.48, "optB88-vdW": -0.68}], "agreement": {"margin": 0.1, "all methods": {"on_each_member's_sign": {"agree": 4, "disagree": 0}, "on_each_pair's_order": {"agree": 5, "disagree": 0, "too_close_to_tell": 1}}, "rev-vdW-DF2 against r²SCAN+rVV10": {"on_each_member's_sign": {"agree": 4, "disagree": 0}, "on_each_pair's_order": {"agree": 5, "disagree": 0, "too_close_to_tell": 1}, "mean_difference": 0.203, "mean_absolute_difference_as_percent_of_the_mean_size": 22.1, "mean_absolute_difference_in_changes_between_members_as_percent_of_their_mean_size": 26.6}, "optB88-vdW against r²SCAN+rVV10": {"on_each_member's_sign": {"agree": 4, "disagree": 0}, "on_each_pair's_order": {"agree": 5, "disagree": 0, "too_close_to_tell": 1}, "mean_difference": -0.08, "mean_absolute_difference_as_percent_of_the_mean_size": 8.7, "mean_absolute_difference_in_changes_between_members_as_percent_of_their_mean_size": 16.5}, "HSE06-D3(BJ) against r²SCAN+rVV10": {"on_each_member's_sign": {"agree": 2, "disagree": 0}, "on_each_pair's_order": {"agree": 1, "disagree": 0}, "mean_difference": -0.01, "mean_absolute_difference_as_percent_of_the_mean_size": 3.0, "mean_absolute_difference_in_changes_between_members_as_percent_of_their_mean_size": 9.1}, "ωB97M-V against r²SCAN+rVV10": {"on_each_member's_sign": {"agree": 2, "disagree": 0}, "on_each_pair's_order": {"agree": 1, "disagree": 0}, "mean_difference": -0.105, "mean_absolute_difference_as_percent_of_the_mean_size": 10.6, "mean_absolute_difference_in_changes_between_members_as_percent_of_their_mean_size": 4.5}}}, {"quantity": "the energy of the fastest reaction's top on the full layer, from the reactants, in eV", "methods_and_checks": ["Plane-wave PAW DFT on slabs in the DFT code. Learned potentials proposed the structures, r²SCAN+rVV10 converged them, and any other method is a single point on those. Energies have no zero-point terms. Each member has the fastest of its searched reactions, by transition-state theory at 250 °C and 10 Pa, so the sort can change along the series. A product can fall back until its by-product leaves, or until a further step uses it up, which is assumed to take a second. An H atom that splits off an arriving molecule on a metal is assumed not to return. The layer is one packing in a small periodic cell, on an ideal slab, and a missing molecule repeats in every cell. A real layer has a range of gaps, and boundaries and dirt, and can spread aside to make room. A co-reactant can also change it, as by hydrolysing a silane's remaining ligands. So these numbers don't say whether a real film grows. No barrier in a layer has been checked against a measurement. Forty cases on layers were searched again, from another seed and with twice the effort. In r²SCAN+rVV10, 76 bound states moved by 0.06 eV on average (5% of the binding), and three were lower by 0.2 to 0.9 eV. 126 reactions' tops moved by 0.15 eV (13% of their mean distance from the gas's level): 12 were lower by 0.2 to 1.3 eV, and 14 higher by 0.2 to 1.0. So the fastest rate at 250 °C moved over a hundredfold on 17 of 75 faces. Both searches share their potentials and their rules for sites, and can miss the same path. These are calculated steps on ideal slabs, and no forecast of whether or where a film grows, even where the methods agree. A rule that we built on such steps called 22 of 50 published cases of selective deposition rightly (44%), where always saying “no selectivity” gets 25."], "members": [{"member": "amorphous Al₂O₃ with 7.2 OH per nm²", "note": "O–H* + AlMe₂(OiPr) → O–AlMe₂* + iPrOH.", "r²SCAN+rVV10": -0.26, "rev-vdW-DF2": 0.0, "optB88-vdW": -0.33, "HSE06-D3(BJ)": -0.21, "ωB97M-V": -0.34}, {"member": "amorphous SiO₂ with 4.1 OH per nm²", "note": "O–H* + AlMe₂(OiPr) → O–AlMe₂* + iPrOH.", "r²SCAN+rVV10": 0.06, "rev-vdW-DF2": 0.31, "optB88-vdW": -0.01, "HSE06-D3(BJ)": 0.2, "ωB97M-V": -0.05}, {"member": "bare Ru(0001)", "note": "AlMe₂(OiPr) → AlMe(OiPr)* + Me*. Its top is a constrained structure, and no saddle. Somewhere on its path inhibitors have moved across the face, with no barrier calculated for that.", "r²SCAN+rVV10": 0.05, "rev-vdW-DF2": 0.31, "optB88-vdW": -0.07}, {"member": "bare W(110)", "note": "AlMe₂(OiPr) → AlMe(OiPr)* + Me*. Its top is a constrained structure, and no saddle.", "r²SCAN+rVV10": -0.03, "rev-vdW-DF2": 0.21, "optB88-vdW": -0.01}], "agreement": {"margin": 0.1, "all methods": {"on_each_member's_sign": {"agree": 0, "disagree": 0, "too_close_to_tell": 4}, "on_each_pair's_order": {"agree": 3, "disagree": 0, "too_close_to_tell": 3}}, "rev-vdW-DF2 against r²SCAN+rVV10": {"on_each_member's_sign": {"agree": 0, "disagree": 0, "too_close_to_tell": 4}, "on_each_pair's_order": {"agree": 3, "disagree": 0, "too_close_to_tell": 3}, "mean_difference": 0.253, "mean_absolute_difference_as_percent_of_the_mean_size": null, "mean_absolute_difference_in_changes_between_members_as_percent_of_their_mean_size": 6.7}, "optB88-vdW against r²SCAN+rVV10": {"on_each_member's_sign": {"agree": 1, "disagree": 0, "too_close_to_tell": 3}, "on_each_pair's_order": {"agree": 3, "disagree": 0, "too_close_to_tell": 3}, "mean_difference": -0.06, "mean_absolute_difference_as_percent_of_the_mean_size": null, "mean_absolute_difference_in_changes_between_members_as_percent_of_their_mean_size": 40.4}, "HSE06-D3(BJ) against r²SCAN+rVV10": {"on_each_member's_sign": {"agree": 1, "disagree": 0, "too_close_to_tell": 1}, "on_each_pair's_order": {"agree": 1, "disagree": 0}, "mean_difference": 0.095, "mean_absolute_difference_as_percent_of_the_mean_size": 59.4, "mean_absolute_difference_in_changes_between_members_as_percent_of_their_mean_size": 28.1}, "ωB97M-V against r²SCAN+rVV10": {"on_each_member's_sign": {"agree": 1, "disagree": 0, "too_close_to_tell": 1}, "on_each_pair's_order": {"agree": 1, "disagree": 0}, "mean_difference": -0.095, "mean_absolute_difference_as_percent_of_the_mean_size": 59.4, "mean_absolute_difference_in_changes_between_members_as_percent_of_their_mean_size": 9.4}}}, {"quantity": "the whole precursor's adsorption energy on the layer with one molecule missing, in eV", "methods_and_checks": ["Plane-wave PAW DFT on slabs in the DFT code. Learned potentials proposed the structures, r²SCAN+rVV10 converged them, and any other method is a single point on those. Energies have no zero-point terms. Each member has the fastest of its searched reactions, by transition-state theory at 250 °C and 10 Pa, so the sort can change along the series. A product can fall back until its by-product leaves, or until a further step uses it up, which is assumed to take a second. An H atom that splits off an arriving molecule on a metal is assumed not to return. The layer is one packing in a small periodic cell, on an ideal slab, and a missing molecule repeats in every cell. A real layer has a range of gaps, and boundaries and dirt, and can spread aside to make room. A co-reactant can also change it, as by hydrolysing a silane's remaining ligands. So these numbers don't say whether a real film grows. No barrier in a layer has been checked against a measurement. Forty cases on layers were searched again, from another seed and with twice the effort. In r²SCAN+rVV10, 76 bound states moved by 0.06 eV on average (5% of the binding), and three were lower by 0.2 to 0.9 eV. 126 reactions' tops moved by 0.15 eV (13% of their mean distance from the gas's level): 12 were lower by 0.2 to 1.3 eV, and 14 higher by 0.2 to 1.0. So the fastest rate at 250 °C moved over a hundredfold on 17 of 75 faces. Both searches share their potentials and their rules for sites, and can miss the same path. These are calculated steps on ideal slabs, and no forecast of whether or where a film grows, even where the methods agree. A rule that we built on such steps called 22 of 50 published cases of selective deposition rightly (44%), where always saying “no selectivity” gets 25."], "members": [{"member": "amorphous Al₂O₃ with 7.2 OH per nm²", "r²SCAN+rVV10": -2.4, "rev-vdW-DF2": -2.14, "optB88-vdW": -2.53, "HSE06-D3(BJ)": -2.41, "ωB97M-V": -2.44}, {"member": "amorphous SiO₂ with 4.1 OH per nm²", "r²SCAN+rVV10": -1.11, "rev-vdW-DF2": -0.9, "optB88-vdW": -1.19, "HSE06-D3(BJ)": -1.11, "ωB97M-V": -1.15}, {"member": "bare Ru(0001)", "rev-vdW-DF2": -1.84, "optB88-vdW": -2.06}, {"member": "bare W(110)", "r²SCAN+rVV10": -2.87, "rev-vdW-DF2": -2.54, "optB88-vdW": -2.66}]}, {"quantity": "the energy of the fastest reaction's top on the layer with one molecule missing, from the reactants, in eV", "methods_and_checks": ["Plane-wave PAW DFT on slabs in the DFT code. Learned potentials proposed the structures, r²SCAN+rVV10 converged them, and any other method is a single point on those. Energies have no zero-point terms. Each member has the fastest of its searched reactions, by transition-state theory at 250 °C and 10 Pa, so the sort can change along the series. A product can fall back until its by-product leaves, or until a further step uses it up, which is assumed to take a second. An H atom that splits off an arriving molecule on a metal is assumed not to return. The layer is one packing in a small periodic cell, on an ideal slab, and a missing molecule repeats in every cell. A real layer has a range of gaps, and boundaries and dirt, and can spread aside to make room. A co-reactant can also change it, as by hydrolysing a silane's remaining ligands. So these numbers don't say whether a real film grows. No barrier in a layer has been checked against a measurement. Forty cases on layers were searched again, from another seed and with twice the effort. In r²SCAN+rVV10, 76 bound states moved by 0.06 eV on average (5% of the binding), and three were lower by 0.2 to 0.9 eV. 126 reactions' tops moved by 0.15 eV (13% of their mean distance from the gas's level): 12 were lower by 0.2 to 1.3 eV, and 14 higher by 0.2 to 1.0. So the fastest rate at 250 °C moved over a hundredfold on 17 of 75 faces. Both searches share their potentials and their rules for sites, and can miss the same path. These are calculated steps on ideal slabs, and no forecast of whether or where a film grows, even where the methods agree. A rule that we built on such steps called 22 of 50 published cases of selective deposition rightly (44%), where always saying “no selectivity” gets 25."], "members": [{"member": "amorphous Al₂O₃ with 7.2 OH per nm²", "note": "O–H* + AlMe₂(OiPr) → O–AlMe₂* + iPrOH. Somewhere on its path other bonds changed too, or an inhibitor was pushed up.", "r²SCAN+rVV10": -2.37, "rev-vdW-DF2": -2.12, "optB88-vdW": -2.5, "HSE06-D3(BJ)": -2.36, "ωB97M-V": -2.37}, {"member": "amorphous SiO₂ with 4.1 OH per nm²", "note": "O–H* + AlMe₂(OiPr) → O–AlMe₂* + iPrOH. Its top is a constrained structure, and no saddle.", "rev-vdW-DF2": -0.53, "optB88-vdW": -0.84, "HSE06-D3(BJ)": -0.73, "ωB97M-V": -0.86}, {"member": "bare Ru(0001)", "note": "AlMe₂(OiPr) → AlMe(OiPr)* + Me*.", "r²SCAN+rVV10": -2.56, "rev-vdW-DF2": -2.15, "optB88-vdW": -2.21}, {"member": "bare W(110)", "note": "AlMe₂(OiPr) → AlC₄H₁₀O* + CH₃*. Its top is a constrained structure, and no saddle.", "r²SCAN+rVV10": -2.9, "rev-vdW-DF2": -2.45, "optB88-vdW": -2.48}]}]}